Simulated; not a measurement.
{"formula": "Ca2RhZn3", "space_group": "P6_3/mmc", "property": "plasma frequency and Fermi velocity", "method": {"name": "r²SCAN", "program": "The DFT code and BoltzTraP2 26.3.1", "known_error": "In our tests on 28 metals, its plasma frequencies missed the measured ones by 13% in the median and were mostly too high, most of all in the magnets Fe and FeSn, at 1.7 and 2.6 times the measured."}, "notes": ["BoltzTraP2 interpolated the bands from 3375 irreducible k-points. The sums over the Fermi surface are at 300 K, without spin–orbit coupling. The plasma frequency is Drude's, unscreened. All electrons are taken to have one mean free path λ, which isn't calculated. Correlations that make electrons heavier are left out."], "caution": "The crystal's structure or ground state is in some doubt; see the notes after the results.", "structure": {"cell": {"a": 5.373, "c": 8.957}, "sites": [["Ca", "4f", "1/3", "2/3", 0.0543], ["Rh", "2a", 0, 0, 0], ["Zn", "6h", 0.8384, 0.6768, 0.25]], "relaxed_in": "r²SCAN", "starting_structure": "a guess, made by putting other elements into another crystal's structure, and relaxing or resizing it with learned potentials"}, "values": {"plasma_frequency_eV": 4.15, "rms_fermi_velocity_1e5_m_per_s": 4.76, "resistivity_times_mean_free_path_1e-16_ohm_m2": 14.6, "lowest_plasma_frequency_eV": 3.76, "highest_plasma_frequency_eV": 4.32, "resistivity_times_mean_free_path_along_best_axis_1e-16_ohm_m2": 13.7, "resistivity_times_mean_free_path_along_worst_axis_1e-16_ohm_m2": 16.7}, "ground_state": {"method": "r²SCAN", "program": "dft", "energy_above_hull_meV_per_atom": 0, "magnetic_order": "none"}, "notes_on_the_results": {"notes": ["The plasma frequency is 4.32 eV in the ab plane and 3.76 along c, with a root mean square of 4.15. On their own k-mesh, these sums have 0.54 states per eV and atom at the Fermi level.", "The resistivity times λ is 13.7 × 10⁻¹⁶ Ω m² in the ab plane and 16.7 along c, with a harmonic mean of 14.6.", "The remaining notes are on the crystal's structure and ground state.", "Learned potentials relaxed some other structures of this formula and put them higher, and DFT didn't calculate them, so one may still be lower."]}, "run_times": {"this_property": ["r²SCAN single point with band energies (12 atoms, 320 k-points, bands at 48 k-points): 20 s on 4 vCPUs (AMD EPYC).", "r²SCAN single point with band energies, 11 runs (12 atoms, 320 k-points): from 11 s (bands at 198 k-points) to 45 s (bands at 1,688 k-points) on 16 vCPUs (AMD EPYC), summing to 4.1 min.", "BoltzTraP2, band interpolation and Boltzmann transport, 5 runs (12 atoms, 7 bands): from 6 s (48 irreducible k-points) to 16 s (1,254 irreducible k-points) on 4 vCPUs (Intel Xeon), summing to 41 s.", "BoltzTraP2, band interpolation and Boltzmann transport (12 atoms, 7 bands, 3,375 irreducible k-points): 87 s on 32 vCPUs (AMD EPYC).", "Together these used 1.9 vCPU-hours."]}}